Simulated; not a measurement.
{"material": "P6₃/mmc ZrNi₃(10-11) on I4₁/a CaMoO₄(101)", "family": "metals on semiconductors and insulators", "design": {"substrate": "CaMoO4", "film": "ZrNi3", "fit": 1}, "method": "One abrupt interface between two stoichiometric slabs in vacuum, at 0 K, with the film strained to the substrate. Indices are on the axes of each space group's standard setting. Each crystal was relaxed beforehand in r²SCAN+rVV10 in VASP. The learned potential PET-MAD ranked its faces and endings, and with D3 chose the arrangement, and but for magnetic metals and some other magnets set the film's thinning and inner displacements and each slab's far face, which DFT holds as they are. r²SCAN+rVV10 in our DFT code (PAW, 480 eV, dipole correction) relaxed up to 6 Å on each side of the interface, and the same atoms of each slab alone, for up to three pairs of endings. The values are those of the pair with the highest work of separation less the cost of its two cuts, which is the potential's less what the bare slabs gain in DFT. Band edges are those of the unstrained bulk crystals in HSE06, plus any spin–orbit shift from r²SCAN in VASP, lined up by the atoms' potentials in each slab's middle, and followed to the interface along any field there.", "check_against_measurements": {"summary": "The barriers were compared with published measurements on 249 pairs, whatever face was measured and with a pair's two barriers related by its measured gap, and were 0.45 eV off for electrons and 0.53 for holes (root mean square), with the largest misses on wide gaps. Their differences between two substrates under one metal beat predicting none, though for electrons only narrowly without the gaps of over 5 eV, but those between two metals on one substrate didn't: they were 0.44 eV off against 0.38, though 70% of those measured at 0.2 eV or more had the right sign. The works were compared with those of 62 pairs, mostly from liquid drops on ceramics or glass and then raised by 28% (the median by which the solid metals' calculated surface energies exceed their liquids' measured surface tensions), and were 0.76 J/m² too high on average, most of all on nitrides, SiC and diamond, and their differences were worse than predicting none (1.04 against 0.54 J/m²). The dipole is unchecked. Where two metals' barriers were calculated to differ by 0.65 eV or more, the measured difference was typically a third of that, so a ranking of metals is the calculation's, and may not hold in real contacts. The 25 electron barriers that were calculated at 0.6 eV or less, with 1.5 eV or more for holes, were 0.5 eV too low on average. About a fifth of the library was added after this comparison: most of its magnets, ordered alloys and semimetals, every crystal of over 24 atoms, and those with Pr, Nd or a noble gas. Eleven electron barriers with those metals, seven of them Cr's, were then 0.77 eV off, or 0.43 without Cr on BN, which was 2.2 eV too low. Three more were stopped unfinished.", "properties": {"electron barrier": {"bar": "missed, with an error in a change of substrate of 0.63 eV, against a bar of 0.40 and 1.31 for predicting no change", "least_change_taken_as_resolved": "0.65 eV"}, "hole barrier": {"bar": "missed, with an error in a change of substrate of 0.80 eV, against a bar of 0.40 and 1.71 for predicting no change", "least_change_taken_as_resolved": "0.8 eV"}}, "failed": {"a barrier's change between two metals on one substrate": "an error of 0.44 eV, against a bar of 0.40 and 0.38 for predicting no change", "work of separation": "an error in a change of 1.04 J/m², against a bar of 0.45 and 0.54 for predicting no change"}}, "known_limit": "Against measurements of liquid metals on crystals with a gap, this method's works of separation did worse than predicting no change. They are those of ideal, clean faces, and can be many times the measured ones, above all on diamond, SiC and nitrides. Our DFT code often warns that a k-mesh, which is shifted off Γ, lacks the crystal's symmetry. For 107 bulk crystals with that warning, the HSE06 gaps were within 0.1 eV of VASP's. Its effect on the slabs is untested.", "warnings": ["Nothing tests how far the two crystals would react in time, or whether this interface could be grown. Other faces, endings or oxygen contents can give very different values."], "substrate": {"formula": "CaMoO4", "space_group": "I4_1/a", "lattice_lengths_A": [5.209, 5.209, 11.305], "face": "(101)", "cells_in_the_ending": 1, "outer_planes_before_relaxing": "CaO, O at 0.4 Å, O at 0.8 Å, Mo at 1.2 Å", "on_the_relaxed_bare_face": "each element's outermost atom lies at a depth of 0.0 Å for O, 0.4 Å for Ca and 1.2 Å for Mo", "hse06_gap_eV": 4.82, "r2scan_rvv10_gap_without_spin_orbit_coupling_eV": 3.75, "spin_orbit_coupling_included": true, "bare_ionisation_energy_eV": 6.99, "bare_electron_affinity_eV": 2.17}, "film": {"formula": "ZrNi3", "space_group": "P6_3/mmc", "lattice_lengths_A": [5.248, 5.248, 4.263], "face": "(10-11)", "cells_in_the_ending": 1, "outer_planes_before_relaxing": "ZrNi, ZrNi at 0.5 Å, Ni₂ at 1.5 Å, Ni₂ at 2.1 Å", "on_the_relaxed_bare_face": "each element's outermost atom lies at a depth of 0.0 Å for Zr and 0.1 Å for Ni", "note": "The lattice lengths are the unstrained crystal's, and the bare levels the strained film's.", "bare_work_function_eV": 3.87}, "fit": "1 cell of ZrNi₃(10-11) on 1 of CaMoO₄(101), with [1-210] along [010], in 32.4 Å² and 80 atoms; the film is strained by −0.1% and −0.7% in the plane and +0.5% along its normal", "values": {"electron_barrier_eV": 0.46, "hole_barrier_eV": 4.36, "work_of_separation_J_per_m2": 1.92, "shortest_distance_across_A": 2.01, "interface_dipole_eV": 1.24}, "standard_errors": {}, "definitions": {"electron_barrier_eV": "The substrate's conduction edge less the Fermi level.", "hole_barrier_eV": "The Fermi level less the substrate's valence edge.", "work_of_separation_J_per_m2": "The energy to part the interface into two relaxed slabs, with the film still strained.", "shortest_distance_across_A": "The shortest distance between an atom of the substrate and one of the film.", "interface_dipole_eV": "How far joining raises the film's levels against the substrate's, from where a common vacuum level puts them."}, "search": ["the learned potential PET-MAD, with D3's dispersion, relaxed 48 placings of 3 pairs of endings, and has a work of separation of 2.15 J/m² for this one", "CaMoO₄ ends, before relaxing and in one cell of its face, in CaO, O at 0.4 Å, O at 0.8 Å, Mo at 1.2 Å", "ZrNi₃ ends, before relaxing and in one cell of its face, in ZrNi, ZrNi at 0.5 Å, Ni₂ at 1.5 Å, Ni₂ at 2.1 Å"], "other_endings": ["in the same DFT with ZrNi₃ ending in Ni₂, ZrNi at 1.0 Å, ZrNi at 1.5 Å, Ni₂ at 2.5 Å, which ranks 0.11 J/m² behind: electron barrier 0.79 eV, hole barrier 4.03 eV, dipole +1.47 eV and work of separation 1.68 J/m², with a bare work function of 4.42 eV for ZrNi₃ and Ni–O nearest across (its joined cell's furthest atom, of O, moved 0.45 Å)", "in the same DFT with ZrNi₃ ending in Ni₂, Ni₂ at 0.6 Å, ZrNi at 1.6 Å, ZrNi at 2.1 Å, which ranks 0.43 J/m² behind: electron barrier 0.76 eV, hole barrier 4.06 eV, dipole +1.75 eV and work of separation 1.49 J/m², with a bare work function of 4.68 eV for ZrNi₃ and Ni–O nearest across (its joined cell's furthest atom, of Ni, moved 0.29 Å)"], "bonding": "shortest distance across 2.01 Å (Ni–O, the film's atom first); contacts within 1.17 times their covalent radii and 0.7 Å of both atoms' shortest: Ni–O 3.1 per nm² at 2.01 Å, Zr–O 9.3 per nm² at 2.07–2.24 Å, Ni–Ca 6.2 per nm² at 2.97–3.38 Å", "structure": {"cell_A": [[5.209, 0.0, 0.0], [2.605, 6.224, 0.0], [0.0, 0.0, 44.8]], "symbols": "Ca O O O Mo O O Mo O O O Ca Ca O O O Mo O O Mo O O O Ca Ca O O O Mo O O Mo O O O Ca Ca O O O Mo O O Mo O O O Ca Ni Ni Ni Ni Zr Ni Ni Zr Ni Ni Ni Ni Zr Ni Ni Zr Ni Ni Ni Ni Zr Ni Ni Zr Ni Ni Ni Ni Zr Ni Ni Zr", "substrate_atoms": 48, "positions_from_the_learned_potential_A": [[2.66, 1.23, 7.51], [6.74, 5.68, 7.08], [3.22, 3.43, 7.49], [5.91, 2.51, 8.0], [2.57, 4.87, 8.25], [3.96, 5.95, 8.59], [3.96, 1.04, 9.33], [5.22, 2.28, 9.59], [6.94, 4.48, 9.79], [4.39, 3.67, 10.31], [1.32, 1.72, 10.66], [5.2, 5.88, 10.75], [2.6, 3.36, 11.9], [3.95, 1.32, 11.99], [3.4, 5.59, 12.37], [6.01, 4.78, 12.74], [5.21, 0.77, 13.11], [1.26, 1.99, 13.43], [3.95, 3.22, 13.97], [5.21, 4.43, 14.29], [4.41, 0.42, 14.66], [4.41, 5.84, 15.03], [6.47, 3.89, 15.42], [2.6, 1.86, 15.47], [2.6, 5.52, 16.66], [3.95, 3.5, 16.71], [0.8, 1.55, 17.1], [3.4, 0.74, 17.47], [5.21, 2.95, 17.84], [6.47, 4.17, 18.16], [3.95, 5.4, 18.7], [2.6, 0.39, 19.02], [4.41, 2.6, 19.39], [1.81, 1.79, 19.76], [6.46, 6.04, 20.16], [2.61, 4.03, 20.13], [5.15, 1.46, 21.3], [3.91, 5.62, 21.49], [6.26, 3.72, 22.02], [3.66, 3.07, 22.34], [5.17, 5.06, 22.59], [3.75, 0.12, 22.81], [1.12, 1.47, 23.36], [2.38, 2.71, 23.56], [4.52, 4.91, 24.29], [1.87, 4.03, 24.87], [3.39, 1.83, 24.91], [5.12, 0.16, 24.72], [3.97, 1.0, 37.72], [1.47, 1.0, 37.72], [6.54, 3.42, 37.24], [4.11, 3.42, 37.24], [2.72, 5.49, 36.37], [5.32, 5.42, 36.32], [5.32, 1.89, 35.82], [2.72, 1.85, 35.72], [4.12, 3.9, 34.77], [6.53, 3.9, 34.77], [3.95, 0.11, 34.19], [1.49, 0.11, 34.19], [5.32, 2.17, 33.19], [2.72, 2.07, 33.08], [5.32, 4.79, 32.74], [2.72, 4.71, 32.66], [1.5, 0.54, 31.66], [3.94, 0.54, 31.66], [3.94, 3.02, 31.05], [1.5, 3.03, 31.06], [5.32, 5.08, 30.04], [2.71, 4.96, 29.97], [2.72, 1.48, 29.6], [5.33, 1.35, 29.6], [1.46, 3.43, 28.54], [3.95, 3.43, 28.5], [3.97, 5.9, 27.87], [6.65, 5.93, 27.88], [2.76, 1.71, 26.88], [5.37, 1.74, 27.18], [2.67, 4.33, 26.66], [5.29, 4.22, 26.26]], "relaxed_positions_A": [[2.66, 1.23, 7.51], [6.74, 5.68, 7.08], [3.22, 3.43, 7.49], [5.91, 2.51, 8.0], [2.57, 4.87, 8.25], [3.96, 5.95, 8.59], [3.96, 1.04, 9.33], [5.22, 2.28, 9.59], [6.94, 4.48, 9.79], [4.39, 3.67, 10.31], [1.32, 1.72, 10.66], [5.2, 5.88, 10.75], [2.6, 3.36, 11.9], [3.95, 1.32, 11.99], [3.4, 5.59, 12.37], [6.01, 4.78, 12.74], [5.21, 0.77, 13.11], [1.26, 1.99, 13.43], [3.95, 3.22, 13.97], [5.21, 4.43, 14.29], [4.41, 0.42, 14.66], [4.41, 5.84, 15.03], [6.47, 3.89, 15.42], [2.6, 1.86, 15.47], [2.6, 5.52, 16.66], [3.95, 3.5, 16.71], [0.8, 1.55, 17.1], [3.4, 0.74, 17.47], [5.21, 2.95, 17.84], [6.47, 4.17, 18.16], [3.95, 5.4, 18.7], [2.6, 0.39, 19.02], [4.41, 2.6, 19.39], [1.81, 1.79, 19.76], [6.48, 6.05, 20.12], [2.63, 4.04, 20.2], [5.17, 1.47, 21.36], [3.91, 5.63, 21.48], [6.26, 3.7, 21.95], [3.65, 3.08, 22.31], [5.14, 5.0, 22.61], [3.73, 0.07, 22.8], [1.07, 1.5, 23.42], [2.36, 2.74, 23.56], [4.49, 4.89, 24.3], [1.81, 4.06, 24.88], [3.38, 1.82, 24.89], [5.08, 0.13, 24.7], [3.97, 0.99, 37.73], [1.46, 0.99, 37.73], [6.54, 3.41, 37.25], [4.1, 3.41, 37.25], [2.72, 5.48, 36.38], [5.32, 5.41, 36.33], [5.32, 1.88, 35.83], [2.71, 1.84, 35.73], [4.11, 3.89, 34.78], [6.53, 3.89, 34.78], [3.94, 0.1, 34.2], [1.49, 0.1, 34.2], [5.32, 2.16, 33.2], [2.71, 2.06, 33.09], [5.32, 4.78, 32.75], [2.71, 4.7, 32.67], [1.5, 0.53, 31.67], [3.93, 0.53, 31.67], [3.93, 3.01, 31.07], [1.5, 3.02, 31.08], [5.31, 5.07, 30.06], [2.71, 4.95, 29.98], [2.71, 1.47, 29.59], [5.32, 1.35, 29.63], [1.46, 3.41, 28.55], [3.95, 3.43, 28.51], [3.97, 5.91, 27.87], [6.65, 5.93, 27.89], [2.76, 1.73, 26.86], [5.36, 1.71, 27.2], [2.68, 4.33, 26.67], [5.3, 4.22, 26.28]], "largest_force_eV_per_A": 0.043}, "run_times": ["structure search with the learned potential PET-MAD and D3 (80 atoms): 195 s on 16 vCPUs (AMD EPYC).", "r²SCAN+rVV10 potentials and edges of a bulk crystal in our DFT code (12 atoms): 6 s on 16 vCPUs (AMD EPYC).", "HSE06 band edges of a bulk crystal in our DFT code (12 atoms): 10 s on 16 vCPUs (AMD EPYC).", "r²SCAN+rVV10 relaxation of a slab in our DFT code, 7 runs (32 to 80 atoms): 61 to 479 s each on 16 vCPUs (AMD EPYC, Intel Xeon).", "r²SCAN+rVV10 single point of a slab in our DFT code, 7 runs (32 to 80 atoms): 46 to 1,012 s each on 16 vCPUs (AMD EPYC, Intel Xeon)."]}